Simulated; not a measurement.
{"formula": "LaNiCu", "space_group": "Pmma", "property": "plasma frequency and Fermi velocity", "method": {"name": "r²SCAN", "program": "The DFT code and BoltzTraP2 26.3.1", "known_error": "In our tests on 28 metals, its plasma frequencies missed the measured ones by 13% in the median and were mostly too high, most of all in the magnets Fe and FeSn, at 1.7 and 2.6 times the measured."}, "notes": ["BoltzTraP2 interpolated the bands from 304 irreducible k-points. The sums over the Fermi surface are at 300 K, without spin–orbit coupling. The plasma frequency is Drude's, unscreened. All electrons are taken to have one mean free path λ, which isn't calculated. Correlations that make electrons heavier are left out."], "values": {"plasma_frequency_eV": 3.6, "rms_fermi_velocity_1e5_m_per_s": 3.8, "resistivity_times_mean_free_path_1e-16_ohm_m2": 15.8, "lowest_plasma_frequency_eV": 2.92, "highest_plasma_frequency_eV": 3.99, "resistivity_times_mean_free_path_along_best_axis_1e-16_ohm_m2": 13.0, "resistivity_times_mean_free_path_along_worst_axis_1e-16_ohm_m2": 22.0}, "structure": {"cell": {"a": 4.138, "b": 3.94, "c": 7.315}, "sites": [["La", "2e", 0.25, 0, 0.2338], ["Ni", "2f", 0.25, 0.5, 0.9205], ["Cu", "2f", 0.25, 0.5, 0.5894]], "relaxed_in": "r²SCAN", "starting_structure": "a guess, made by putting other elements into another crystal's structure, and relaxing or resizing it with learned potentials"}, "ground_state": {"method": "r²SCAN", "program": "dft", "energy_above_hull_meV_per_atom": 6, "magnetic_order": "none"}, "notes_on_the_results": {"notes": ["The plasma frequency is 3.99 eV along a, 3.79 along b and 2.92 along c, with a root mean square of 3.60. On their own k-mesh, these sums have 0.68 states per eV and atom at the Fermi level.", "The resistivity times λ is 13.0 × 10⁻¹⁶ Ω m² along a, 14.9 along b and 22.0 along c, with a harmonic mean of 15.8."]}, "run_times": {"this_property": ["r²SCAN single point with band energies (6 atoms, 392 k-points, bands at 120 k-points): 18 s on 4 vCPUs (AMD EPYC).", "r²SCAN single point with band energies, 2 runs (6 atoms, 392 k-points): 9 s (bands at 304 k-points) and 10 s (bands at 320 k-points) on 16 vCPUs (AMD EPYC).", "BoltzTraP2, band interpolation and Boltzmann transport, 2 runs (6 atoms, 6 bands): 6 s (120 irreducible k-points) and 7 s (304 irreducible k-points) on 4 vCPUs (AMD EPYC).", "Together these used 7.1 vCPU-minutes."]}}